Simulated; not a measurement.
{"series": "Ordered monolayers: R = 11-hydroxyundecyl; bare Co(0001); 5.44 molecules per nm²", "what_changes": "the head", "about": "These values are gathered from the members' own records, and the series may have further members that aren't given here. A pair of members is compared in the methods that have both. The methods disagree on it if two put it in opposite orders, each by more than any stated margin, and it's otherwise too close to tell if one is within that margin. Signs are counted likewise. A percentage is null where the mean size is within the margin. Agreement between methods doesn't show that they're right.", "quantities": [{"quantity": "the energy of the equation, per molecule, in eV", "methods_and_checks": ["Plane-wave PAW DFT in VASP 6.6.1, at 0 K with no vibrations. rev-vdW-DF2 relaxed the structures, and r²SCAN+rVV10, optB88-vdW and BEEF-vdW are single points on those. These calculations missed our marks against measured monolayers, as their changes of work function are off by 69 to 87%, mostly too negative, and their energies are unchecked. A second, harder search of 55 random layers found a packing over 0.1 eV lower for 3 of them, by up to 0.3 eV (16%). It moved their changes of work function, which depend strongly on the packing, by about 0.14 eV (12%) on average, and by up to 1.6 eV."], "members": [{"member": "R–COOH → RCOO* + ½ H₂", "rev-vdW-DF2": -2.07, "r²SCAN+rVV10": -2.19, "optB88-vdW": -2.55, "BEEF-vdW": -1.36}, {"member": "R–SH → RS* + ½ H₂", "rev-vdW-DF2": -2.67, "r²SCAN+rVV10": -2.7, "optB88-vdW": -3.01, "BEEF-vdW": -1.94}], "agreement": {"margin": 0.1, "all methods": {"on_each_member's_sign": {"agree": 2, "disagree": 0}, "on_each_pair's_order": {"agree": 1, "disagree": 0}}, "r²SCAN+rVV10 against rev-vdW-DF2": {"on_each_member's_sign": {"agree": 2, "disagree": 0}, "on_each_pair's_order": {"agree": 1, "disagree": 0}, "mean_difference": -0.075, "mean_absolute_difference_as_percent_of_the_mean_size": 3.2, "mean_absolute_difference_in_changes_between_members_as_percent_of_their_mean_size": 15.0}, "optB88-vdW against rev-vdW-DF2": {"on_each_member's_sign": {"agree": 2, "disagree": 0}, "on_each_pair's_order": {"agree": 1, "disagree": 0}, "mean_difference": -0.41, "mean_absolute_difference_as_percent_of_the_mean_size": 17.3, "mean_absolute_difference_in_changes_between_members_as_percent_of_their_mean_size": 23.3}, "BEEF-vdW against rev-vdW-DF2": {"on_each_member's_sign": {"agree": 2, "disagree": 0}, "on_each_pair's_order": {"agree": 1, "disagree": 0}, "mean_difference": 0.72, "mean_absolute_difference_as_percent_of_the_mean_size": 30.4, "mean_absolute_difference_in_changes_between_members_as_percent_of_their_mean_size": 3.3}}}, {"quantity": "the change of work function, in eV", "methods_and_checks": ["Plane-wave PAW DFT in VASP 6.6.1, at 0 K with no vibrations. rev-vdW-DF2 relaxed the structures, and r²SCAN+rVV10, optB88-vdW and BEEF-vdW are single points on those. These calculations missed our marks against measured monolayers, as their changes of work function are off by 69 to 87%, mostly too negative, and their energies are unchecked. A second, harder search of 55 random layers found a packing over 0.1 eV lower for 3 of them, by up to 0.3 eV (16%). It moved their changes of work function, which depend strongly on the packing, by about 0.14 eV (12%) on average, and by up to 1.6 eV."], "members": [{"member": "R–COOH → RCOO* + ½ H₂", "rev-vdW-DF2": -1.13, "r²SCAN+rVV10": -1.17, "optB88-vdW": -1.07, "BEEF-vdW": -0.92}, {"member": "R–SH → RS* + ½ H₂", "rev-vdW-DF2": -1.98, "r²SCAN+rVV10": -2.02, "optB88-vdW": -1.92, "BEEF-vdW": -1.74}], "agreement": {"margin": 0.3, "all methods": {"on_each_member's_sign": {"agree": 2, "disagree": 0}, "on_each_pair's_order": {"agree": 1, "disagree": 0}}, "r²SCAN+rVV10 against rev-vdW-DF2": {"on_each_member's_sign": {"agree": 2, "disagree": 0}, "on_each_pair's_order": {"agree": 1, "disagree": 0}, "mean_difference": -0.04, "mean_absolute_difference_as_percent_of_the_mean_size": 2.6, "mean_absolute_difference_in_changes_between_members_as_percent_of_their_mean_size": 0.0}, "optB88-vdW against rev-vdW-DF2": {"on_each_member's_sign": {"agree": 2, "disagree": 0}, "on_each_pair's_order": {"agree": 1, "disagree": 0}, "mean_difference": 0.06, "mean_absolute_difference_as_percent_of_the_mean_size": 3.9, "mean_absolute_difference_in_changes_between_members_as_percent_of_their_mean_size": 0.0}, "BEEF-vdW against rev-vdW-DF2": {"on_each_member's_sign": {"agree": 2, "disagree": 0}, "on_each_pair's_order": {"agree": 1, "disagree": 0}, "mean_difference": 0.225, "mean_absolute_difference_as_percent_of_the_mean_size": 14.5, "mean_absolute_difference_in_changes_between_members_as_percent_of_their_mean_size": 3.5}}}]}